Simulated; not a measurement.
{"formula": "Mg2IrSb", "space_group": "P6_3/mmc", "property": "orbital make-up of the electronic states", "method": {"name": "r²SCAN, with Löwdin's projections of the states", "program": "our DFT code", "known_error": "In our tests on 61 crystals, our DFT code and VASP agreed within 0.05 eV on a centre and 1 point on a share nine times in ten, but another choice of orbitals often changes a share by 10 to 60% of itself, and typically moves a centre by 0.1 eV, or by 0.3 for an early metal's d and 0.7 for a metal's p."}, "notes": ["Our DFT code projects the states on free atoms' orbitals, made orthogonal by Löwdin's method, and our own script averages over energy, so counts and shares are approximate.", "A shell's centre is the mean energy of the middle 80% of its filled states, over all its element's atoms, and its marks are the means around their 10% and 90% points. Its count includes its share of the bonds, so a formally empty shell has one too.", "Energies are from the Fermi level, and states are counted down to −12 eV, or −17 for Sb 5s and Sb 5p. A shell may have gaps between its marks, so its centre is a mean and needn't be a level. Weight in a distant band can pull a mark far out, and the centre too.", "Densities of states are of both spins, and are converged to about 5%, except beside narrow peaks and in dips. Those at the Fermi level are averaged over about 0.1 eV, so beside a steep edge they take in its tail.", "The rest of the states lies in shells that aren't named, such as most elements' outer s, or in no orbital, as between the atoms. Most metals' empty p shells aren't projected on, so their neighbours' counts and shares take in part of that weight.", "These states are calculated without spin–orbit coupling, which would split Ir 5d and Sb 5p."], "values": {"filled_shells": {"Ir 5d": {"electrons_per_atom": 8.5, "centre_eV": -3.18, "lower_mark_eV": -5.2, "upper_mark_eV": -1.6}, "Sb 5s": {"electrons_per_atom": 1.7, "centre_eV": -10.76, "lower_mark_eV": -11.8, "upper_mark_eV": -5.2}, "Sb 5p": {"electrons_per_atom": 4.0, "centre_eV": -4.46, "lower_mark_eV": -6.8, "upper_mark_eV": -1.3}}, "states_at_the_fermi_level_per_eV_per_atom": 0.22, "mean_states_per_eV_per_atom_in_ranges_from_the_fermi_level": {"−1.5 to 0 eV": 0.31, "−0.3 to 0 eV": 0.19, "0 to 0.3 eV": 0.29, "0 to 1.5 eV": 0.32}, "shares_at_the_fermi_level_percent": {"Sb 5p": 35, "Ir 5d": 28, "Sb 5s": 2, "the rest": 35}, "states_at_the_fermi_level_per_eV_per_atom_of_its_element": {"Ir 5d": 0.24, "Sb 5s": 0.018, "Sb 5p": 0.3}}, "structure": {"cell": {"a": 4.548, "c": 8.488}, "sites": [["Mg", "4f", "1/3", "2/3", 0.5768], ["Ir", "2c", "1/3", "2/3", 0.25], ["Sb", "2b", 0, 0, 0.25]], "relaxed_in": "r²SCAN", "starting_structure": "a guess, made by putting other elements into another crystal's structure, and relaxing or resizing it with learned potentials"}, "ground_state": {"method": "r²SCAN", "program": "our DFT code", "energy_above_hull_meV_per_atom": 9, "magnetic_order": "none"}, "notes_on_the_results": {"notes": ["Within 1.5 eV of the Fermi level the density of states, per eV and atom and averaged over about 0.1 eV, is highest (0.54) at −1.15 eV. Within 1.5 eV of the Fermi level it is lowest (0.16) at −0.65 eV."]}, "run_times": {"this_property": ["Our DFT code, r²SCAN single point with density of states (8 atoms, 405 k-points, 2,312-point k-mesh for the density of states): 36 s on 4 vCPUs (AMD EPYC)."]}}